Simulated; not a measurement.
{"formula": "Mg6PdO8", "space_group": "Fm-3m", "property": "elastic stiffness", "method": {"name": "r²SCAN, from the stresses under strains of about 1% with the atoms relaxed, at 0 K", "program": "dft", "known_error": "In our tests of r²SCAN on semiconductors and insulators without moments, the bulk modulus was typically 6% from the measured one (167 crystals), and the shear modulus 4%, mostly too high (57)."}, "notes": ["The constants are the independent ones, in Voigt's notation.", "The first three moduli are a polycrystal's, as Hill's means of Reuss's and Voigt's bounds, and they give the sound speeds and the Debye temperature. The hydrostatic bulk modulus is a single crystal's, in the limit of zero pressure. The minimum conductivity is Cahill's estimate of what vibrations alone would carry in the same solid fully disordered, at high temperature, and isn't the crystal's.", "An elastically stable crystal can still have unstable vibrations.", "The remaining notes are on the crystal's structure and ground state.", "In our tests on compounds of Rh, Ir, Pd, Pt or Au with oxygen or a halogen, the gap in r²SCAN was typically 30 to 50% narrower than HSE06's, which may itself be too wide."], "values": {"bulk_modulus_GPa": 147, "shear_modulus_GPa": 107, "young_modulus_GPa": 258, "poisson_ratio": 0.21, "elastically_stable": true, "elastic_constants_GPa": {"C11": 276, "C12": 83.2, "C44": 115}, "density_g_per_cm3": 4.22, "hydrostatic_bulk_modulus_GPa": 147, "bulk_modulus_bounds_GPa": [147, 147], "shear_modulus_bounds_GPa": [106, 107], "universal_anisotropy_index": 0.04, "bulk_over_shear_modulus": 1.38, "young_moduli_along_x_y_z_GPa": [237, 237, 237], "linear_compressibilities_along_x_y_z_per_TPa": [2.26, 2.26, 2.26], "longitudinal_sound_speed_km_per_s": 8.29, "transverse_sound_speed_km_per_s": 5.03, "mean_sound_speed_km_per_s": 5.56, "debye_temperature_K": 769, "minimum_lattice_thermal_conductivity_W_per_m_K": 2.2}, "structure": {"cell": {"a": 8.429}, "sites": [["Mg", "24d", 0, 0.25, 0.25], ["Pd", "4a", 0, 0, 0], ["O", "8c", 0.25, 0.25, 0.25], ["O", "24e", 0.2377, 0, 0]], "relaxed_in": "r²SCAN", "starting_structure": "a guess, made by putting other elements into another crystal's structure, and relaxing or resizing it with learned potentials"}, "ground_state": {"method": "r²SCAN", "program": "dft", "energy_above_hull_meV_per_atom": 0, "magnetic_order": "none"}, "run_times": {"this_property": ["r²SCAN relaxation in a fixed cell for the elastic constants, 2 runs (15 atoms, 5×5×5 k-mesh, 4 steps): 8 to 9 s each on 16 vCPUs (AMD EPYC).", "r²SCAN relaxation in a fixed cell for the elastic constants (15 atoms, 5×5×5 k-mesh, 1 step): 8 s on 4 vCPUs (AMD EPYC).", "Together these used 5.1 vCPU-minutes."]}}